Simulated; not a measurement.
{"formula": "La3IrC4", "space_group": "C2/m", "property": "Bader charges", "method": {"name": "r²SCAN, with Bader's analysis of the density", "program": "our DFT code", "known_error": "In our tests on over 100 crystals, our DFT code's and VASP's mean charges of an element differed by 0.01 e in the median, and by about 0.3 e at most, in perchlorates, where our DFT code's match a calculation with all the electrons."}, "notes": ["A Bader charge is not an oxidation state: in a salt it's usually smaller, and in an alloy it also counts how the atoms share the space.", "Our own script averages the atoms' charges, and gives any maximum of the density on a bond between two like atoms of a non-metal or metalloid to those atoms.", "Electrons between the atoms, as in an electride, count as an atom's unless the density has a maximum there.", "The values leave out spin–orbit coupling."], "values": {"mean_charges_e": {"La": 1.51, "Ir": -0.67, "C": -0.97}, "mean_basin_volumes_Å3": {"La": 22.0, "Ir": 23.1, "C": 13.9}}, "structure": {"cell": {"a": 16.854, "b": 3.888, "c": 4.46, "beta": 98.91}, "sites": [["La", "2a", 0, 0, 0], ["La", "4i", 0.1752, 0, 0.7122], ["Ir", "2d", 0, 0.5, 0.5], ["C", "4i", 0.3301, 0, 0.7749], ["C", "4i", 0.3993, 0, 0.6685]], "relaxed_in": "r²SCAN", "starting_structure": "a guess, made by putting other elements into a known structure and scaling its cell"}, "ground_state": {"method": "r²SCAN", "program": "our DFT code", "energy_above_hull_meV_per_atom": 4, "magnetic_order": "none"}, "run_times": {"this_property": ["Our DFT code, r²SCAN single point with Bader charges (8 atoms, 675 k-points): 12 s on 16 vCPUs (AMD EPYC)."]}}